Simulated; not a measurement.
{"property": "segregation of a dopant, solute or vacancy to a planar fault", "host": "Ir", "host_structure": "fcc", "fault": "intrinsic stacking fault on (1 1 1)", "guest": "interstitial H", "series": ["Interstitials at the intrinsic stacking fault on (1 1 1) in fcc Ir"], "definition": "A segregation energy is that of the cell with the guest at a site, less that with it at the reference, 11.1 Å from the fault's middle. A negative one means that the fault binds the guest.", "method": "r²SCAN, with plane waves and PAW, in a fixed periodic cell of 132 sites, in which the faults lie 24 Å apart and the guest 9.4 Å from its images. The learned potential PET-MAD, which knows no charge, relaxed 11 starts, in the empty spheres near the fault and far from it. r²SCAN relaxed every atom from 6 starts, among them the potential's lowest forms, keeping each start's symmetry. The plane waves faded out smoothly about a cutoff of 570 eV, with Gaussian smearing of 0.2 eV, and energies are taken to zero width. It was relaxed on 4×4×1 k-points, and its energy is on 7×7×2. The DFT code's search for lower electronic states ran on each final structure, on the coarser mesh, and included magnetic ones. PBEsol and RPBE repeated the main sites as single points on r²SCAN's structures, at 480 and 480 eV. The structures were scaled by 0.996 for PBEsol and 1.011 for RPBE, which brings the pure host to that functional's own volume. There is no spin–orbit coupling, and no vibration or temperature. Neighbours are listed out to 3.32 Å, or to 1.22 times the nearest one's distance if that is more.", "known_errors": "These segregation energies haven't been checked against measurements. Wider or longer cells, or denser k-meshes, moved the energies of ten substitutional solutes in nonmagnetic elemental metals by 0.005 eV (5%) on average, and at most by 0.02. Larger cells weren't tried in compounds. A search with three times the starts and no symmetry changed one of 13 cases drawn at random, none of them an interstitial, by over 0.01 eV. That was Ni in TiN, by 0.06, which can leave its site in several directions. A metal's expansion is an estimate, corrected by the finer mesh's stress and a guessed stiffness, and can differ by 0.05 Å from its relaxed structure's.", "segregation_energy_on_the_lowest_site_found_in_the_fault's_own_layers_eV": {"r2SCAN": -0.018, "PBEsol": 0.009, "RPBE": -0.001}, "agreement": "A method is within 0.01 of zero, so the sign is unsure. They span 0.027, or 289% of their mean size.", "sites": [{"height_ang": 0.0, "segregation_energy_eV": {"r2SCAN": -0.018, "PBEsol": 0.009, "RPBE": -0.001}, "r2SCAN": {"neighbours_ang": "3 Ir at 1.975, 3 Ir at 1.980", "bader_charge_e": -0.07, "segregation_on_the_coarser_mesh_eV": -0.014}}, {"height_ang": 2.19, "segregation_energy_eV": {"r2SCAN": 0.024}, "r2SCAN": {"neighbours_ang": "3 Ir at 1.946, 3 Ir at 1.991", "bader_charge_e": -0.04, "segregation_on_the_coarser_mesh_eV": 0.029}}, {"height_ang": 2.75, "segregation_energy_eV": {"r2SCAN": 0.175}, "r2SCAN": {"neighbours_ang": "1 Ir at 1.757, 3 Ir at 1.777, 6 Ir at 3.175, 3 Ir at 3.195, 3 Ir at 3.221", "bader_charge_e": -0.18, "segregation_on_the_coarser_mesh_eV": 0.168}}, {"height_ang": 4.52, "segregation_energy_eV": {"r2SCAN": 0.022}, "r2SCAN": {"neighbours_ang": "3 Ir at 1.927, 3 Ir at 2.009, 1 Ir at 3.275, 3 Ir at 3.316", "bader_charge_e": -0.02, "segregation_on_the_coarser_mesh_eV": 0.01}}, {"height_ang": 9.43, "segregation_energy_eV": {"r2SCAN": 0.159}, "r2SCAN": {"neighbours_ang": "1 Ir at 1.765, 3 Ir at 1.770, 9 Ir at 3.193, 3 Ir at 3.205", "bader_charge_e": -0.19, "segregation_on_the_coarser_mesh_eV": 0.142}}, {"height_ang": -11.1, "role": "the reference", "stands_at_eV": 0.0, "r2SCAN": {"neighbours_ang": "6 Ir at 1.968", "bader_charge_e": -0.02}}], "relaxation_volume_at_the_reference_from_the_cell's_pressure_r2SCAN_ang3": 2.6, "clean_fault_r2SCAN": {"energy_mJ_per_m2": 437, "expansion_along_the_normal_ang": 0.01, "volume_for_each_site_ang3": 14.22}, "perfect_crystal_r2SCAN": {"space_group": "Fm-3m (225)", "unstrained_cell_to_which_the_indices_refer": {"a_ang": 3.845, "b_ang": 3.845, "c_ang": 3.845, "alpha": 90.0, "beta": 90.0, "gamma": 90.0}, "bulk_modulus_at_fixed_shape_and_sites_GPa": 377}, "structures_r2SCAN": {"about": "The atoms are those nearest the guest, in Å from it, with z along the fault's normal.", "cell_ang": [[8.157, -4.709, 0.0], [0.0, 9.419, 0.0], [0.0, 0.0, 24.431]], "at_a_height_of_0.0_ang": ["H 0.000 0.000 0.000", "Ir 1.391 0.803 -1.149", "Ir 0.000 -1.606 -1.149", "Ir -1.391 0.803 -1.149", "Ir -1.391 -0.803 1.158", "Ir 1.391 -0.803 1.158", "Ir 0.000 1.606 1.158", "Ir -2.728 -1.575 -1.123", "Ir 2.728 -1.575 -1.123", "Ir 0.000 3.150 -1.123", "Ir 2.728 1.575 1.132", "Ir 0.000 -3.150 1.132", "Ir -2.728 1.575 1.132", "Ir -1.361 -0.786 -3.343", "Ir 1.361 -0.786 -3.343", "Ir 0.000 1.572 -3.343", "Ir 1.361 0.786 3.352", "Ir 0.000 -1.572 3.352", "Ir -1.361 0.786 3.352", "Ir 1.362 -3.925 -1.122", "Ir -2.718 3.142 -1.122", "Ir 2.718 -3.142 1.131", "Ir -1.362 3.925 1.131", "Ir 2.722 1.572 -3.347", "Ir 0.000 -3.143 -3.347", "Ir -2.722 1.572 -3.347", "Ir -2.722 -1.572 3.355", "Ir 2.722 -1.572 3.355", "Ir 0.000 3.143 3.355"], "at_the_reference": ["H 0.000 0.000 0.000", "Ir 1.391 0.803 1.136", "Ir 0.000 -1.606 1.136", "Ir -1.391 0.803 1.136", "Ir -1.391 -0.803 -1.139", "Ir 0.000 1.606 -1.139", "Ir 1.391 -0.803 -1.139", "Ir -2.727 -1.574 1.113", "Ir 2.727 -1.574 1.113", "Ir 0.000 3.149 1.113", "Ir 2.727 1.574 -1.117", "Ir 0.000 -3.149 -1.117", "Ir -2.727 1.574 -1.117", "Ir 0.000 0.000 3.344", "Ir 0.000 0.000 -3.348", "Ir 1.363 -3.925 1.109", "Ir -2.718 3.143 1.109", "Ir -1.363 3.925 -1.113", "Ir 2.718 -3.143 -1.113", "Ir 1.359 2.357 3.334", "Ir 2.721 -0.001 3.334", "Ir -1.361 -2.355 3.334", "Ir 1.361 -2.355 3.334", "Ir -2.721 -0.001 3.334", "Ir -1.359 2.357 3.334", "Ir 1.361 2.355 -3.338", "Ir 2.720 0.001 -3.338", "Ir -1.359 -2.357 -3.338", "Ir 1.359 -2.357 -3.338", "Ir -2.720 0.001 -3.338"]}, "run_times": ["r²SCAN relaxation of the perfect crystal, in the DFT code (1 atoms): 14 s on 8 vCPUs (AMD EPYC).", "r²SCAN relaxation of a fault, with single points of it and of the perfect crystal, in the DFT code, in which at least one calculation stopped for want of memory (11 atoms): 489 s on 16 vCPUs (AMD EPYC).", "a search of a guest's sites and forms on the learned potential PET-MAD (132 atoms): 55 s on 16 vCPUs (AMD EPYC).", "r²SCAN runs of the wide cell without a guest, in the DFT code, 2 runs (132 atoms): 148 to 470 s each on 16 vCPUs (AMD EPYC).", "r²SCAN relaxation and single point of a guest at one site, in the DFT code, 6 runs (133 atoms): 2,306 to 2,992 s each on 16 vCPUs (AMD EPYC, Intel Xeon).", "PBEsol search for the perfect crystal's volume, in the DFT code (1 atoms): 5 s on 8 vCPUs (AMD EPYC).", "PBEsol single points on r²SCAN's structures, in the DFT code, 2 runs (133 atoms): 983 to 1,294 s each on 16 vCPUs (AMD EPYC, Intel Xeon).", "RPBE search for the perfect crystal's volume, in the DFT code (1 atoms): 4 s on 8 vCPUs (AMD EPYC).", "RPBE single points on r²SCAN's structures, in the DFT code, 2 runs (133 atoms): 1,256 to 1,369 s each on 16 vCPUs (AMD EPYC)."]}